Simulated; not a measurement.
{"series": "Thermal ALD on W(110) from WO2Cl2", "what_changes": "the co-reactant", "about": "These values are gathered from the members' own records, and the series may have further members that aren't given here. A pair of members is compared in the methods that have both. The methods disagree on it if two put it in opposite orders, each by more than any stated margin, and it's otherwise too close to tell if one is within that margin. Signs are counted likewise. A percentage is null where the mean size is within the margin. Agreement between methods doesn't show that they're right.", "quantities": [{"quantity": "the lowest temperature at which the film grows, limited or not, in K", "methods_and_checks": ["Our own mean-field simulations of thermal ALD on one face of the film, every 25 °C from 50 to 650 °C, with rate constants from plane-wave DFT: rev-vdW-DF2's structures and vibrations, and each functional's single points. Doses are 10 Pa of the precursor for 2 s and 100 Pa of each co-reactant for 10 s. optB88-vdW is close kin to rev-vdW-DF2, and RPBE has no dispersion, which can give a molecule a false barrier to landing. The model has only the film's own surface and buries free carbon only where a quantity says so, so it can miss the decomposition that ends a real window. It assumes that by-products never return, so that an uphill cycle can run, that a dose of Si or B limits itself, and that just one layer of a compound film can react in a cycle, and mixes freely. It also assumes that H and a co-reactant's own species don't crowd the precursor's, though in DFT's layers they do. Many windows rest on that, so a note gives rev-vdW-DF2's value with shared crowding where it differs. Each cycle has its own list of steps, whose choice can change a carbon-bearing precursor's growth hundreds of times, and decide whether there is any. A full layer can jam, since a step's products need their whole size in it, which can give a false lack of growth. Growth can be very sensitive to those sizes: making one residue 7% smaller cut one cycle's a hundredfold, and giving fragments that differ only in H their own sizes, in place of one, moved some onsets by over 200 K, in several functionals alike. Growth counts as the film's where it's near its composition, the precursor doesn't go on depositing with its residues, and no one foreign solid stays favoured, with over one atom a nm² of its foreign elements on the face, through all the doses (in unlimited growth, the precursor's) of the last cycle, or of most of the last ones where they swing. One usually is after some dose, so a real film may be impure. Growth doesn't count as self-limited where a longer dose of the precursor, or of a co-reactant with Al or Zn, was found to raise the deposit steeply, to several layers. All four functionals put every checked deposition from a halide, a carbonyl or RuO4 too far uphill, by about half of its enthalpy's mean size, so a lack of growth, or etching, may be false even where they agree. This model missed our pass mark against published processes (70% of each outcome right, and temperatures within 50 K, better than guessing their median and 75% in order). So did an earlier version, whose cases guided its changes. It ran at its own doses, on flat faces, and is fitted to no case, but wasn't built blind to any. Growth counted, self-limited or not, at any temperature that the paper tried, unless one foreign solid stayed favoured. The figures are rev-vdW-DF2's. Its new cases are too few for a pass. Of 6 processes that grew the metal, it grew it in 3, but all of those are just old cases with one more dose. In 6 that grew an oxide or a nitride, it grew no metal, but nothing else either. For 7 precursors, its temperatures of decomposition were a mean 219 K from the published ones (42% of the absolute temperature; +162 K with its sign), or 120 K (23%; +40 K) if their carbon can become graphite, against 85 K for guessing their median. Many of the published ones are only upper bounds, and one is disputed. On the old cases, which are no test of the changes, it grew the metal in 19 of the 24 that did (RPBE in 4, and rev-vdW-DF2 in 2 if every adsorbate crowds every other), and wrongly in 3 of the 11 that didn't. It was off by 78 K (16%; +58 K) in 18 lowest reported temperatures of growth, against 47 K for guessing, and by 267 K (50%; +255 K) in 8 of decomposition, or 126 K (24%; +37 K) with graphite, against 86 K. Temperatures outside 50 to 650 °C count as those ends, and without graphite 9 of the 15 precursors didn't decompose below 650 °C. Most of the processes that grew the metal burn the ligands of Ru, Rh or Ir, and none confirms the model's growth from a chloride, or of a silicide or an aluminide. The model also missed our pass mark on published processes for Co, Cu, Ni, Pt, W and four nitrides, with no silicide or aluminide among them. They were listed beforehand, but the model was then changed after runs on closely related cycles, and a few weren't calculated. In rev-vdW-DF2 it grew the metal in 13 of 15 that did (7 if every adsorbate crowds every other, and 4 in RPBE), though two of those were only a Cu precursor's own decomposition. The count stayed at 13 until more of nitrogen's steps were added, which made it 14, but that came after these results had been seen, so the gain is no test. It grew the metal in just 2 of 12 more that had been set aside as poorer tests. It grew a conducting nitride in 2 of 10 that did, and only from 450 °C. Of 28 that gave an oxide, another nitride or nothing, it wrongly grew the conductor in 11 (4 with that crowding), and nothing in 14. With O₂ or O₃ as the only co-reactant, all 12 processes of Co, Cu, Ni and W really gave oxides, but it gave the metal in 7. It was off by a mean 122 K (23% of the absolute temperature; +89 K with its sign) in 11 lowest reported temperatures of growth, most of all on the nitrides, against 79 K for guessing their median. In 11 temperatures of decomposition, many only bounds and none on Cu or Ni, it was off by 264 K (51%; +264 K), or 135 K (26%; +84 K) with graphite, against 66 K. Those figures count as 650 °C the 2 that didn't grow below that, and the 7 that didn't decompose (1 with graphite)."], "members": [{"member": "(CH3)2NNH2", "note": "None up to 923 K in rev-vdW-DF2, r²SCAN+rVV10, optB88-vdW and RPBE. In rev-vdW-DF2 WO2Cl2's dose is over 10,000 times its vapour pressure at 50 °C, so it would probably just condense there. The model doesn't let it, so any growth there may be false. Near or below the simulated amounts of O*, DFT's layers rebuild the face or react, so their saturation is unsure, and a real face may go on reacting."}, {"member": "(CH3)3CNH2", "note": "None up to 923 K in rev-vdW-DF2, r²SCAN+rVV10, optB88-vdW and RPBE. In rev-vdW-DF2 WO2Cl2's dose is over 10,000 times its vapour pressure at 50 °C, so it would probably just condense there. The model doesn't let it, so any growth there may be false. Near or below the simulated amounts of O*, DFT's layers rebuild the face or react, so their saturation is unsure, and a real face may go on reacting."}, {"member": "Al(CH3)3", "note": "None up to 923 K in rev-vdW-DF2, r²SCAN+rVV10 and optB88-vdW. The cycles already deposit from 848 K in rev-vdW-DF2 (solid Al2O3), 823 K in optB88-vdW (solid Al2O3) and 823 K in RPBE (solid Al2O3), and only the favouring of that solid keeps this from counting. How much of it would form wasn't calculated. In rev-vdW-DF2 WO2Cl2's dose is over 10,000 times its vapour pressure at 50 °C, so it would probably just condense there. The model doesn't let it, so any growth there may be false. Near or below the simulated amounts of O*, DFT's layers rebuild the face or react, so their saturation is unsure, and a real face may go on reacting.", "RPBE": 898.0}, {"member": "AlH3(N(CH3)3)", "note": "None up to 923 K in rev-vdW-DF2, r²SCAN+rVV10, optB88-vdW and RPBE. WO2Cl leaves as fast as its vapour pressure in the model allows at 600 °C in r²SCAN+rVV10; 550 °C in optB88-vdW. That rate is an upper bound, and the pressure can be several powers of ten off, so any etching, onset or end of growth there is unsure. In rev-vdW-DF2 WO2Cl2's dose is over 10,000 times its vapour pressure at 50 °C, so it would probably just condense there. The model doesn't let it, so any growth there may be false. Near or below the simulated amounts of O*, DFT's layers rebuild the face or react, so their saturation is unsure, and a real face may go on reacting."}, {"member": "B2H6", "note": "None up to 923 K in rev-vdW-DF2, r²SCAN+rVV10, optB88-vdW and RPBE. In rev-vdW-DF2 WO2Cl2's dose is over 10,000 times its vapour pressure at 50 °C, so it would probably just condense there. The model doesn't let it, so any growth there may be false. Near or below the simulated amounts of O*, DFT's layers rebuild the face or react, so their saturation is unsure, and a real face may go on reacting."}, {"member": "CH3CH(CH3)OH", "note": "None up to 923 K in rev-vdW-DF2, r²SCAN+rVV10, optB88-vdW and RPBE. In rev-vdW-DF2 WO2Cl2's dose is over 10,000 times its vapour pressure at 50 °C, so it would probably just condense there. The model doesn't let it, so any growth there may be false. Near or below the simulated amounts of O*, DFT's layers rebuild the face or react, so their saturation is unsure, and a real face may go on reacting."}, {"member": "CH3CH2I and then H2", "note": "None up to 923 K in r²SCAN+rVV10. With shared crowding, none. The cycles already deposit from 823 K in rev-vdW-DF2 (solid WC), 923 K in r²SCAN+rVV10 (solid WC) and 823 K in optB88-vdW (solid WC), and only the favouring of that solid keeps this from counting. How much of it would form wasn't calculated. In rev-vdW-DF2 WO2Cl2's dose is over 10,000 times its vapour pressure at 50 °C, so it would probably just condense there. The model doesn't let it, so any growth there may be false. At 650 °C in RPBE the cycles don't settle, but swing, and their mean is given. Such swings need the model's uniform layer, and may not be real. Near or below the simulated amounts of O*, DFT's layers rebuild the face or react, so their saturation is unsure, and a real face may go on reacting.", "rev-vdW-DF2": 873.0, "optB88-vdW": 873.0, "RPBE": 923.0}, {"member": "CH3CH2OH", "note": "None up to 923 K in rev-vdW-DF2, r²SCAN+rVV10, optB88-vdW and RPBE. In rev-vdW-DF2 WO2Cl2's dose is over 10,000 times its vapour pressure at 50 °C, so it would probably just condense there. The model doesn't let it, so any growth there may be false. Near or below the simulated amounts of O*, DFT's layers rebuild the face or react, so their saturation is unsure, and a real face may go on reacting."}, {"member": "CH3OH", "note": "None up to 923 K in rev-vdW-DF2, r²SCAN+rVV10, optB88-vdW and RPBE. In rev-vdW-DF2 WO2Cl2's dose is over 10,000 times its vapour pressure at 50 °C, so it would probably just condense there. The model doesn't let it, so any growth there may be false. Near or below the simulated amounts of O*, DFT's layers rebuild the face or react, so their saturation is unsure, and a real face may go on reacting."}, {"member": "CO", "note": "The cycles already deposit from 773 K in rev-vdW-DF2 (solid C), 873 K in r²SCAN+rVV10 (solid C), 748 K in optB88-vdW (solid C) and 748 K in RPBE (solid WC), and only the favouring of that solid keeps this from counting. How much of it would form wasn't calculated. In rev-vdW-DF2 WO2Cl2's dose is over 10,000 times its vapour pressure at 50 °C, so it would probably just condense there. The model doesn't let it, so any growth there may be false. Near or below the simulated amounts of O*, DFT's layers rebuild the face or react, so their saturation is unsure, and a real face may go on reacting.", "rev-vdW-DF2": 848.0, "r²SCAN+rVV10": 923.0, "optB88-vdW": 798.0, "RPBE": 773.0}, {"member": "H2", "note": "None up to 923 K in rev-vdW-DF2, r²SCAN+rVV10, optB88-vdW and RPBE. In rev-vdW-DF2 WO2Cl2's dose is over 10,000 times its vapour pressure at 50 °C, so it would probably just condense there. The model doesn't let it, so any growth there may be false. Near or below the simulated amounts of O*, DFT's layers rebuild the face or react, so their saturation is unsure, and a real face may go on reacting."}, {"member": "H2O", "note": "None up to 923 K in rev-vdW-DF2, r²SCAN+rVV10, optB88-vdW and RPBE. In rev-vdW-DF2 WO2Cl2's dose is over 10,000 times its vapour pressure at 50 °C, so it would probably just condense there. The model doesn't let it, so any growth there may be false. Near or below the simulated amounts of O*, DFT's layers rebuild the face or react, so their saturation is unsure, and a real face may go on reacting."}, {"member": "HCHO", "note": "None up to 923 K in rev-vdW-DF2, r²SCAN+rVV10, optB88-vdW and RPBE. In rev-vdW-DF2 WO2Cl2's dose is over 10,000 times its vapour pressure at 50 °C, so it would probably just condense there. The model doesn't let it, so any growth there may be false. Near or below the simulated amounts of O*, DFT's layers rebuild the face or react, so their saturation is unsure, and a real face may go on reacting."}, {"member": "HCOOH", "note": "None up to 923 K in rev-vdW-DF2, r²SCAN+rVV10, optB88-vdW and RPBE. The cycles already deposit from 348 K in r²SCAN+rVV10 (solid C), and only the favouring of that solid keeps this from counting. How much of it would form wasn't calculated. In rev-vdW-DF2 WO2Cl2's dose is over 10,000 times its vapour pressure at 50 °C, so it would probably just condense there. The model doesn't let it, so any growth there may be false. Near or below the simulated amounts of O*, DFT's layers rebuild the face or react, so their saturation is unsure, and a real face may go on reacting."}, {"member": "HI and then H2", "note": "None up to 923 K in rev-vdW-DF2, r²SCAN+rVV10, optB88-vdW and RPBE. In rev-vdW-DF2 WO2Cl2's dose is over 10,000 times its vapour pressure at 50 °C, so it would probably just condense there. The model doesn't let it, so any growth there may be false. Near or below the simulated amounts of O*, DFT's layers rebuild the face or react, so their saturation is unsure, and a real face may go on reacting."}, {"member": "N2H4", "note": "None up to 923 K in rev-vdW-DF2, r²SCAN+rVV10, optB88-vdW and RPBE. In rev-vdW-DF2 WO2Cl2's dose is over 10,000 times its vapour pressure at 50 °C, so it would probably just condense there. The model doesn't let it, so any growth there may be false. Near or below the simulated amounts of NH*, N* and O*, DFT's layers rebuild the face or react, so their saturation is unsure, and a real face may go on reacting."}, {"member": "NH3", "note": "None up to 923 K in rev-vdW-DF2, r²SCAN+rVV10, optB88-vdW and RPBE. In rev-vdW-DF2 WO2Cl2's dose is over 10,000 times its vapour pressure at 50 °C, so it would probably just condense there. The model doesn't let it, so any growth there may be false. Near or below the simulated amounts of NH*, N* and O*, DFT's layers rebuild the face or react, so their saturation is unsure, and a real face may go on reacting."}, {"member": "NH3 and then H2", "note": "None up to 923 K in rev-vdW-DF2, r²SCAN+rVV10, optB88-vdW and RPBE. In rev-vdW-DF2 WO2Cl2's dose is over 10,000 times its vapour pressure at 50 °C, so it would probably just condense there. The model doesn't let it, so any growth there may be false. Near or below the simulated amounts of NH*, N* and O*, DFT's layers rebuild the face or react, so their saturation is unsure, and a real face may go on reacting."}, {"member": "O2", "note": "None up to 923 K in rev-vdW-DF2, r²SCAN+rVV10, optB88-vdW and RPBE. In rev-vdW-DF2 WO2Cl2's dose is over 10,000 times its vapour pressure at 50 °C, so it would probably just condense there. The model doesn't let it, so any growth there may be false. Near or below the simulated amounts of O*, DFT's layers rebuild the face or react, so their saturation is unsure, and a real face may go on reacting."}, {"member": "O2 and then CH3OH", "note": "None up to 923 K in rev-vdW-DF2, r²SCAN+rVV10, optB88-vdW and RPBE. In rev-vdW-DF2 WO2Cl2's dose is over 10,000 times its vapour pressure at 50 °C, so it would probably just condense there. The model doesn't let it, so any growth there may be false. Near or below the simulated amounts of O*, DFT's layers rebuild the face or react, so their saturation is unsure, and a real face may go on reacting."}, {"member": "O2 and then H2", "note": "None up to 923 K in rev-vdW-DF2, r²SCAN+rVV10, optB88-vdW and RPBE. In rev-vdW-DF2 WO2Cl2's dose is over 10,000 times its vapour pressure at 50 °C, so it would probably just condense there. The model doesn't let it, so any growth there may be false. Near or below the simulated amounts of O*, DFT's layers rebuild the face or react, so their saturation is unsure, and a real face may go on reacting."}, {"member": "O2 and then NH3", "note": "None up to 923 K in rev-vdW-DF2, r²SCAN+rVV10, optB88-vdW and RPBE. In rev-vdW-DF2 WO2Cl2's dose is over 10,000 times its vapour pressure at 50 °C, so it would probably just condense there. The model doesn't let it, so any growth there may be false. Near or below the simulated amounts of NH*, N* and O*, DFT's layers rebuild the face or react, so their saturation is unsure, and a real face may go on reacting."}, {"member": "Si2H6", "note": "None up to 923 K in rev-vdW-DF2, r²SCAN+rVV10 and optB88-vdW. With shared crowding, 873 K. The cycles already deposit from 848 K in rev-vdW-DF2 (solid SiO2), 848 K in optB88-vdW (solid SiO2) and 723 K in RPBE (solid SiO2), and only the favouring of that solid keeps this from counting. How much of it would form wasn't calculated. SiO or WO2Cl leaves as fast as its vapour pressure in the model allows at 550 to 650 °C in rev-vdW-DF2; 550 to 650 °C in optB88-vdW; 425 to 525 °C in RPBE. That rate is an upper bound, and the pressure can be several powers of ten off, so any etching, onset or end of growth there is unsure. In rev-vdW-DF2 WO2Cl2's dose is over 10,000 times its vapour pressure at 50 °C, so it would probably just condense there. The model doesn't let it, so any growth there may be false. Near or below the simulated amounts of O*, DFT's layers rebuild the face or react, so their saturation is unsure, and a real face may go on reacting.", "RPBE": 798.0}, {"member": "SiH(CH3)3", "note": "None up to 923 K in rev-vdW-DF2, r²SCAN+rVV10 and RPBE. The cycles already deposit from 823 K in r²SCAN+rVV10 (solid SiO2), and only the favouring of that solid keeps this from counting. How much of it would form wasn't calculated. SiO or WO2Cl leaves as fast as its vapour pressure in the model allows at 575 to 625 °C in r²SCAN+rVV10; 575 to 650 °C in optB88-vdW. That rate is an upper bound, and the pressure can be several powers of ten off, so any etching, onset or end of growth there is unsure. In rev-vdW-DF2 WO2Cl2's dose is over 10,000 times its vapour pressure at 50 °C, so it would probably just condense there. The model doesn't let it, so any growth there may be false. Near or below the simulated amounts of O*, DFT's layers rebuild the face or react, so their saturation is unsure, and a real face may go on reacting.", "optB88-vdW": 848.0}, {"member": "SiH4", "note": "None up to 923 K in rev-vdW-DF2, r²SCAN+rVV10 and optB88-vdW. With shared crowding, 873 K. The cycles already deposit from 848 K in rev-vdW-DF2 (solid SiO2), 848 K in optB88-vdW (solid SiO2) and 723 K in RPBE (solid SiO2), and only the favouring of that solid keeps this from counting. How much of it would form wasn't calculated. SiO or WO2Cl leaves as fast as its vapour pressure in the model allows at 550 to 650 °C in rev-vdW-DF2; 550 to 650 °C in optB88-vdW; 425 to 525 °C in RPBE. That rate is an upper bound, and the pressure can be several powers of ten off, so any etching, onset or end of growth there is unsure. In rev-vdW-DF2 WO2Cl2's dose is over 10,000 times its vapour pressure at 50 °C, so it would probably just condense there. The model doesn't let it, so any growth there may be false. Near or below the simulated amounts of O*, DFT's layers rebuild the face or react, so their saturation is unsure, and a real face may go on reacting.", "RPBE": 798.0}, {"member": "Zn(C2H5)2", "note": "None up to 923 K in rev-vdW-DF2, r²SCAN+rVV10, optB88-vdW and RPBE. In rev-vdW-DF2 WO2Cl2's dose is over 10,000 times its vapour pressure at 50 °C, so it would probably just condense there. The model doesn't let it, so any growth there may be false. Near or below the simulated amounts of O*, DFT's layers rebuild the face or react, so their saturation is unsure, and a real face may go on reacting."}, {"member": "chd", "note": "None up to 923 K in rev-vdW-DF2, r²SCAN+rVV10, optB88-vdW and RPBE. In rev-vdW-DF2 WO2Cl2's dose is over 10,000 times its vapour pressure at 50 °C, so it would probably just condense there. The model doesn't let it, so any growth there may be false. Near or below the simulated amounts of O*, DFT's layers rebuild the face or react, so their saturation is unsure, and a real face may go on reacting."}], "agreement": {"margin": 25.0, "all methods but RPBE": {"on_each_member's_sign": {"agree": 2, "disagree": 0}, "on_each_pair's_order": {"agree": 0, "disagree": 0, "too_close_to_tell": 1}}, "all methods": {"on_each_member's_sign": {"agree": 2, "disagree": 0}, "on_each_pair's_order": {"agree": 0, "disagree": 0, "too_close_to_tell": 1}}, "rev-vdW-DF2 against optB88-vdW": {"on_each_member's_sign": {"agree": 2, "disagree": 0}, "on_each_pair's_order": {"agree": 0, "disagree": 0, "too_close_to_tell": 1}, "mean_difference": 25.0, "mean_absolute_difference_as_percent_of_the_mean_size": 3.0, "mean_absolute_difference_in_changes_between_members_as_percent_of_their_mean_size": 66.7}, "RPBE against optB88-vdW": {"on_each_member's_sign": {"agree": 2, "disagree": 0}, "on_each_pair's_order": {"agree": 1, "disagree": 0}, "mean_difference": 12.5, "mean_absolute_difference_as_percent_of_the_mean_size": 4.5, "mean_absolute_difference_in_changes_between_members_as_percent_of_their_mean_size": 100.0}}}, {"quantity": "the width of the film's window of self-limited growth up to 400 °C, in K (25 for each temperature in it)", "methods_and_checks": ["Our own mean-field simulations of thermal ALD on one face of the film, every 25 °C from 50 to 650 °C, with rate constants from plane-wave DFT: rev-vdW-DF2's structures and vibrations, and each functional's single points. Doses are 10 Pa of the precursor for 2 s and 100 Pa of each co-reactant for 10 s. optB88-vdW is close kin to rev-vdW-DF2, and RPBE has no dispersion, which can give a molecule a false barrier to landing. The model has only the film's own surface and buries free carbon only where a quantity says so, so it can miss the decomposition that ends a real window. It assumes that by-products never return, so that an uphill cycle can run, that a dose of Si or B limits itself, and that just one layer of a compound film can react in a cycle, and mixes freely. It also assumes that H and a co-reactant's own species don't crowd the precursor's, though in DFT's layers they do. Many windows rest on that, so a note gives rev-vdW-DF2's value with shared crowding where it differs. Each cycle has its own list of steps, whose choice can change a carbon-bearing precursor's growth hundreds of times, and decide whether there is any. A full layer can jam, since a step's products need their whole size in it, which can give a false lack of growth. Growth can be very sensitive to those sizes: making one residue 7% smaller cut one cycle's a hundredfold, and giving fragments that differ only in H their own sizes, in place of one, moved some onsets by over 200 K, in several functionals alike. Growth counts as the film's where it's near its composition, the precursor doesn't go on depositing with its residues, and no one foreign solid stays favoured, with over one atom a nm² of its foreign elements on the face, through all the doses (in unlimited growth, the precursor's) of the last cycle, or of most of the last ones where they swing. One usually is after some dose, so a real film may be impure. Growth doesn't count as self-limited where a longer dose of the precursor, or of a co-reactant with Al or Zn, was found to raise the deposit steeply, to several layers. All four functionals put every checked deposition from a halide, a carbonyl or RuO4 too far uphill, by about half of its enthalpy's mean size, so a lack of growth, or etching, may be false even where they agree. This model missed our pass mark against published processes (70% of each outcome right, and temperatures within 50 K, better than guessing their median and 75% in order). So did an earlier version, whose cases guided its changes. It ran at its own doses, on flat faces, and is fitted to no case, but wasn't built blind to any. Growth counted, self-limited or not, at any temperature that the paper tried, unless one foreign solid stayed favoured. The figures are rev-vdW-DF2's. Its new cases are too few for a pass. Of 6 processes that grew the metal, it grew it in 3, but all of those are just old cases with one more dose. In 6 that grew an oxide or a nitride, it grew no metal, but nothing else either. For 7 precursors, its temperatures of decomposition were a mean 219 K from the published ones (42% of the absolute temperature; +162 K with its sign), or 120 K (23%; +40 K) if their carbon can become graphite, against 85 K for guessing their median. Many of the published ones are only upper bounds, and one is disputed. On the old cases, which are no test of the changes, it grew the metal in 19 of the 24 that did (RPBE in 4, and rev-vdW-DF2 in 2 if every adsorbate crowds every other), and wrongly in 3 of the 11 that didn't. It was off by 78 K (16%; +58 K) in 18 lowest reported temperatures of growth, against 47 K for guessing, and by 267 K (50%; +255 K) in 8 of decomposition, or 126 K (24%; +37 K) with graphite, against 86 K. Temperatures outside 50 to 650 °C count as those ends, and without graphite 9 of the 15 precursors didn't decompose below 650 °C. Most of the processes that grew the metal burn the ligands of Ru, Rh or Ir, and none confirms the model's growth from a chloride, or of a silicide or an aluminide. The model also missed our pass mark on published processes for Co, Cu, Ni, Pt, W and four nitrides, with no silicide or aluminide among them. They were listed beforehand, but the model was then changed after runs on closely related cycles, and a few weren't calculated. In rev-vdW-DF2 it grew the metal in 13 of 15 that did (7 if every adsorbate crowds every other, and 4 in RPBE), though two of those were only a Cu precursor's own decomposition. The count stayed at 13 until more of nitrogen's steps were added, which made it 14, but that came after these results had been seen, so the gain is no test. It grew the metal in just 2 of 12 more that had been set aside as poorer tests. It grew a conducting nitride in 2 of 10 that did, and only from 450 °C. Of 28 that gave an oxide, another nitride or nothing, it wrongly grew the conductor in 11 (4 with that crowding), and nothing in 14. With O₂ or O₃ as the only co-reactant, all 12 processes of Co, Cu, Ni and W really gave oxides, but it gave the metal in 7. It was off by a mean 122 K (23% of the absolute temperature; +89 K with its sign) in 11 lowest reported temperatures of growth, most of all on the nitrides, against 79 K for guessing their median. In 11 temperatures of decomposition, many only bounds and none on Cu or Ni, it was off by 264 K (51%; +264 K), or 135 K (26%; +84 K) with graphite, against 66 K. Those figures count as 650 °C the 2 that didn't grow below that, and the 7 that didn't decompose (1 with graphite)."], "members": [{"member": "(CH3)2NNH2", "note": "In rev-vdW-DF2 WO2Cl2's dose is over 10,000 times its vapour pressure at 50 °C, so it would probably just condense there. The model doesn't let it, so any growth there may be false. Near or below the simulated amounts of O*, DFT's layers rebuild the face or react, so their saturation is unsure, and a real face may go on reacting.", "rev-vdW-DF2": 0.0, "r²SCAN+rVV10": 0.0, "optB88-vdW": 0.0, "RPBE": 0.0}, {"member": "(CH3)3CNH2", "note": "In rev-vdW-DF2 WO2Cl2's dose is over 10,000 times its vapour pressure at 50 °C, so it would probably just condense there. The model doesn't let it, so any growth there may be false. Near or below the simulated amounts of O*, DFT's layers rebuild the face or react, so their saturation is unsure, and a real face may go on reacting.", "rev-vdW-DF2": 0.0, "r²SCAN+rVV10": 0.0, "optB88-vdW": 0.0, "RPBE": 0.0}, {"member": "Al(CH3)3", "note": "In rev-vdW-DF2 WO2Cl2's dose is over 10,000 times its vapour pressure at 50 °C, so it would probably just condense there. The model doesn't let it, so any growth there may be false. Near or below the simulated amounts of O*, DFT's layers rebuild the face or react, so their saturation is unsure, and a real face may go on reacting.", "rev-vdW-DF2": 0.0, "r²SCAN+rVV10": 0.0, "optB88-vdW": 0.0, "RPBE": 0.0}, {"member": "AlH3(N(CH3)3)", "note": "WO2Cl leaves as fast as its vapour pressure in the model allows at 600 °C in r²SCAN+rVV10; 550 °C in optB88-vdW. That rate is an upper bound, and the pressure can be several powers of ten off, so any etching, onset or end of growth there is unsure. In rev-vdW-DF2 WO2Cl2's dose is over 10,000 times its vapour pressure at 50 °C, so it would probably just condense there. The model doesn't let it, so any growth there may be false. Near or below the simulated amounts of O*, DFT's layers rebuild the face or react, so their saturation is unsure, and a real face may go on reacting.", "rev-vdW-DF2": 0.0, "r²SCAN+rVV10": 0.0, "optB88-vdW": 0.0, "RPBE": 0.0}, {"member": "B2H6", "note": "In rev-vdW-DF2 WO2Cl2's dose is over 10,000 times its vapour pressure at 50 °C, so it would probably just condense there. The model doesn't let it, so any growth there may be false. Near or below the simulated amounts of O*, DFT's layers rebuild the face or react, so their saturation is unsure, and a real face may go on reacting.", "rev-vdW-DF2": 0.0, "r²SCAN+rVV10": 0.0, "optB88-vdW": 0.0, "RPBE": 0.0}, {"member": "CH3CH(CH3)OH", "note": "In rev-vdW-DF2 WO2Cl2's dose is over 10,000 times its vapour pressure at 50 °C, so it would probably just condense there. The model doesn't let it, so any growth there may be false. Near or below the simulated amounts of O*, DFT's layers rebuild the face or react, so their saturation is unsure, and a real face may go on reacting.", "rev-vdW-DF2": 0.0, "r²SCAN+rVV10": 0.0, "optB88-vdW": 0.0, "RPBE": 0.0}, {"member": "CH3CH2I and then H2", "note": "In rev-vdW-DF2 WO2Cl2's dose is over 10,000 times its vapour pressure at 50 °C, so it would probably just condense there. The model doesn't let it, so any growth there may be false. At 650 °C in RPBE the cycles don't settle, but swing, and their mean is given. Such swings need the model's uniform layer, and may not be real. Near or below the simulated amounts of O*, DFT's layers rebuild the face or react, so their saturation is unsure, and a real face may go on reacting.", "rev-vdW-DF2": 0.0, "r²SCAN+rVV10": 0.0, "optB88-vdW": 0.0, "RPBE": 0.0}, {"member": "CH3CH2OH", "note": "In rev-vdW-DF2 WO2Cl2's dose is over 10,000 times its vapour pressure at 50 °C, so it would probably just condense there. The model doesn't let it, so any growth there may be false. Near or below the simulated amounts of O*, DFT's layers rebuild the face or react, so their saturation is unsure, and a real face may go on reacting.", "rev-vdW-DF2": 0.0, "r²SCAN+rVV10": 0.0, "optB88-vdW": 0.0, "RPBE": 0.0}, {"member": "CH3OH", "note": "In rev-vdW-DF2 WO2Cl2's dose is over 10,000 times its vapour pressure at 50 °C, so it would probably just condense there. The model doesn't let it, so any growth there may be false. Near or below the simulated amounts of O*, DFT's layers rebuild the face or react, so their saturation is unsure, and a real face may go on reacting.", "rev-vdW-DF2": 0.0, "r²SCAN+rVV10": 0.0, "optB88-vdW": 0.0, "RPBE": 0.0}, {"member": "CO", "note": "In rev-vdW-DF2 WO2Cl2's dose is over 10,000 times its vapour pressure at 50 °C, so it would probably just condense there. The model doesn't let it, so any growth there may be false. Near or below the simulated amounts of O*, DFT's layers rebuild the face or react, so their saturation is unsure, and a real face may go on reacting.", "rev-vdW-DF2": 0.0, "r²SCAN+rVV10": 0.0, "optB88-vdW": 0.0, "RPBE": 0.0}, {"member": "H2", "note": "In rev-vdW-DF2 WO2Cl2's dose is over 10,000 times its vapour pressure at 50 °C, so it would probably just condense there. The model doesn't let it, so any growth there may be false. Near or below the simulated amounts of O*, DFT's layers rebuild the face or react, so their saturation is unsure, and a real face may go on reacting.", "rev-vdW-DF2": 0.0, "r²SCAN+rVV10": 0.0, "optB88-vdW": 0.0, "RPBE": 0.0}, {"member": "H2O", "note": "In rev-vdW-DF2 WO2Cl2's dose is over 10,000 times its vapour pressure at 50 °C, so it would probably just condense there. The model doesn't let it, so any growth there may be false. Near or below the simulated amounts of O*, DFT's layers rebuild the face or react, so their saturation is unsure, and a real face may go on reacting.", "rev-vdW-DF2": 0.0, "r²SCAN+rVV10": 0.0, "optB88-vdW": 0.0, "RPBE": 0.0}, {"member": "HCHO", "note": "In rev-vdW-DF2 WO2Cl2's dose is over 10,000 times its vapour pressure at 50 °C, so it would probably just condense there. The model doesn't let it, so any growth there may be false. Near or below the simulated amounts of O*, DFT's layers rebuild the face or react, so their saturation is unsure, and a real face may go on reacting.", "rev-vdW-DF2": 0.0, "r²SCAN+rVV10": 0.0, "optB88-vdW": 0.0, "RPBE": 0.0}, {"member": "HCOOH", "note": "In rev-vdW-DF2 WO2Cl2's dose is over 10,000 times its vapour pressure at 50 °C, so it would probably just condense there. The model doesn't let it, so any growth there may be false. Near or below the simulated amounts of O*, DFT's layers rebuild the face or react, so their saturation is unsure, and a real face may go on reacting.", "rev-vdW-DF2": 0.0, "r²SCAN+rVV10": 0.0, "optB88-vdW": 0.0, "RPBE": 0.0}, {"member": "HI and then H2", "note": "In rev-vdW-DF2 WO2Cl2's dose is over 10,000 times its vapour pressure at 50 °C, so it would probably just condense there. The model doesn't let it, so any growth there may be false. Near or below the simulated amounts of O*, DFT's layers rebuild the face or react, so their saturation is unsure, and a real face may go on reacting.", "rev-vdW-DF2": 0.0, "r²SCAN+rVV10": 0.0, "optB88-vdW": 0.0, "RPBE": 0.0}, {"member": "N2H4", "note": "In rev-vdW-DF2 WO2Cl2's dose is over 10,000 times its vapour pressure at 50 °C, so it would probably just condense there. The model doesn't let it, so any growth there may be false. Near or below the simulated amounts of NH*, N* and O*, DFT's layers rebuild the face or react, so their saturation is unsure, and a real face may go on reacting.", "rev-vdW-DF2": 0.0, "r²SCAN+rVV10": 0.0, "optB88-vdW": 0.0, "RPBE": 0.0}, {"member": "NH3", "note": "In rev-vdW-DF2 WO2Cl2's dose is over 10,000 times its vapour pressure at 50 °C, so it would probably just condense there. The model doesn't let it, so any growth there may be false. Near or below the simulated amounts of NH*, N* and O*, DFT's layers rebuild the face or react, so their saturation is unsure, and a real face may go on reacting.", "rev-vdW-DF2": 0.0, "r²SCAN+rVV10": 0.0, "optB88-vdW": 0.0, "RPBE": 0.0}, {"member": "NH3 and then H2", "note": "In rev-vdW-DF2 WO2Cl2's dose is over 10,000 times its vapour pressure at 50 °C, so it would probably just condense there. The model doesn't let it, so any growth there may be false. Near or below the simulated amounts of NH*, N* and O*, DFT's layers rebuild the face or react, so their saturation is unsure, and a real face may go on reacting.", "rev-vdW-DF2": 0.0, "r²SCAN+rVV10": 0.0, "optB88-vdW": 0.0, "RPBE": 0.0}, {"member": "O2", "note": "In rev-vdW-DF2 WO2Cl2's dose is over 10,000 times its vapour pressure at 50 °C, so it would probably just condense there. The model doesn't let it, so any growth there may be false. Near or below the simulated amounts of O*, DFT's layers rebuild the face or react, so their saturation is unsure, and a real face may go on reacting.", "rev-vdW-DF2": 0.0, "r²SCAN+rVV10": 0.0, "optB88-vdW": 0.0, "RPBE": 0.0}, {"member": "O2 and then CH3OH", "note": "In rev-vdW-DF2 WO2Cl2's dose is over 10,000 times its vapour pressure at 50 °C, so it would probably just condense there. The model doesn't let it, so any growth there may be false. Near or below the simulated amounts of O*, DFT's layers rebuild the face or react, so their saturation is unsure, and a real face may go on reacting.", "rev-vdW-DF2": 0.0, "r²SCAN+rVV10": 0.0, "optB88-vdW": 0.0, "RPBE": 0.0}, {"member": "O2 and then H2", "note": "In rev-vdW-DF2 WO2Cl2's dose is over 10,000 times its vapour pressure at 50 °C, so it would probably just condense there. The model doesn't let it, so any growth there may be false. Near or below the simulated amounts of O*, DFT's layers rebuild the face or react, so their saturation is unsure, and a real face may go on reacting.", "rev-vdW-DF2": 0.0, "r²SCAN+rVV10": 0.0, "optB88-vdW": 0.0, "RPBE": 0.0}, {"member": "O2 and then NH3", "note": "In rev-vdW-DF2 WO2Cl2's dose is over 10,000 times its vapour pressure at 50 °C, so it would probably just condense there. The model doesn't let it, so any growth there may be false. Near or below the simulated amounts of NH*, N* and O*, DFT's layers rebuild the face or react, so their saturation is unsure, and a real face may go on reacting.", "rev-vdW-DF2": 0.0, "r²SCAN+rVV10": 0.0, "optB88-vdW": 0.0, "RPBE": 0.0}, {"member": "Si2H6", "note": "SiO or WO2Cl leaves as fast as its vapour pressure in the model allows at 550 to 650 °C in rev-vdW-DF2; 550 to 650 °C in optB88-vdW; 425 to 525 °C in RPBE. That rate is an upper bound, and the pressure can be several powers of ten off, so any etching, onset or end of growth there is unsure. In rev-vdW-DF2 WO2Cl2's dose is over 10,000 times its vapour pressure at 50 °C, so it would probably just condense there. The model doesn't let it, so any growth there may be false. Near or below the simulated amounts of O*, DFT's layers rebuild the face or react, so their saturation is unsure, and a real face may go on reacting.", "rev-vdW-DF2": 0.0, "r²SCAN+rVV10": 0.0, "optB88-vdW": 0.0, "RPBE": 0.0}, {"member": "SiH(CH3)3", "note": "SiO or WO2Cl leaves as fast as its vapour pressure in the model allows at 575 to 625 °C in r²SCAN+rVV10; 575 to 650 °C in optB88-vdW. That rate is an upper bound, and the pressure can be several powers of ten off, so any etching, onset or end of growth there is unsure. In rev-vdW-DF2 WO2Cl2's dose is over 10,000 times its vapour pressure at 50 °C, so it would probably just condense there. The model doesn't let it, so any growth there may be false. Near or below the simulated amounts of O*, DFT's layers rebuild the face or react, so their saturation is unsure, and a real face may go on reacting.", "rev-vdW-DF2": 0.0, "r²SCAN+rVV10": 0.0, "optB88-vdW": 0.0, "RPBE": 0.0}, {"member": "SiH4", "note": "SiO or WO2Cl leaves as fast as its vapour pressure in the model allows at 550 to 650 °C in rev-vdW-DF2; 550 to 650 °C in optB88-vdW; 425 to 525 °C in RPBE. That rate is an upper bound, and the pressure can be several powers of ten off, so any etching, onset or end of growth there is unsure. In rev-vdW-DF2 WO2Cl2's dose is over 10,000 times its vapour pressure at 50 °C, so it would probably just condense there. The model doesn't let it, so any growth there may be false. Near or below the simulated amounts of O*, DFT's layers rebuild the face or react, so their saturation is unsure, and a real face may go on reacting.", "rev-vdW-DF2": 0.0, "r²SCAN+rVV10": 0.0, "optB88-vdW": 0.0, "RPBE": 0.0}, {"member": "Zn(C2H5)2", "note": "In rev-vdW-DF2 WO2Cl2's dose is over 10,000 times its vapour pressure at 50 °C, so it would probably just condense there. The model doesn't let it, so any growth there may be false. Near or below the simulated amounts of O*, DFT's layers rebuild the face or react, so their saturation is unsure, and a real face may go on reacting.", "rev-vdW-DF2": 0.0, "r²SCAN+rVV10": 0.0, "optB88-vdW": 0.0, "RPBE": 0.0}, {"member": "chd", "note": "In rev-vdW-DF2 WO2Cl2's dose is over 10,000 times its vapour pressure at 50 °C, so it would probably just condense there. The model doesn't let it, so any growth there may be false. Near or below the simulated amounts of O*, DFT's layers rebuild the face or react, so their saturation is unsure, and a real face may go on reacting.", "rev-vdW-DF2": 0.0, "r²SCAN+rVV10": 0.0, "optB88-vdW": 0.0, "RPBE": 0.0}], "agreement": {"margin": 25.0, "all methods but RPBE": {"on_each_member's_sign": {"agree": 0, "disagree": 0, "too_close_to_tell": 27}, "on_each_pair's_order": {"agree": 0, "disagree": 0, "too_close_to_tell": 351}}, "all methods": {"on_each_member's_sign": {"agree": 0, "disagree": 0, "too_close_to_tell": 27}, "on_each_pair's_order": {"agree": 0, "disagree": 0, "too_close_to_tell": 351}}, "r²SCAN+rVV10 against rev-vdW-DF2": {"on_each_member's_sign": {"agree": 0, "disagree": 0, "too_close_to_tell": 27}, "on_each_pair's_order": {"agree": 0, "disagree": 0, "too_close_to_tell": 351}, "mean_difference": 0.0, "mean_absolute_difference_as_percent_of_the_mean_size": null, "mean_absolute_difference_in_changes_between_members_as_percent_of_their_mean_size": null}, "optB88-vdW against rev-vdW-DF2": {"on_each_member's_sign": {"agree": 0, "disagree": 0, "too_close_to_tell": 27}, "on_each_pair's_order": {"agree": 0, "disagree": 0, "too_close_to_tell": 351}, "mean_difference": 0.0, "mean_absolute_difference_as_percent_of_the_mean_size": null, "mean_absolute_difference_in_changes_between_members_as_percent_of_their_mean_size": null}, "RPBE against rev-vdW-DF2": {"on_each_member's_sign": {"agree": 0, "disagree": 0, "too_close_to_tell": 27}, "on_each_pair's_order": {"agree": 0, "disagree": 0, "too_close_to_tell": 351}, "mean_difference": 0.0, "mean_absolute_difference_as_percent_of_the_mean_size": null, "mean_absolute_difference_in_changes_between_members_as_percent_of_their_mean_size": null}}}]}